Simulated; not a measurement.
{"film": "amorphous In–Ga–Zn oxide (In:Ga:Zn = 10:1:1)", "defect": "one Cl in place of an O", "series": "Cl atoms in place of O in amorphous In–Ga–Zn oxide (In:Ga:Zn = 10:1:1), from site to site", "method": "Plane-wave PAW DFT in our DFT code, at the one k-point (¼, ¼, ¼) and at the film's own fixed lattice. r²SCAN found the structures, with the middle of a smooth cutoff at 330 eV in the searches and then at 540 eV. HSE06, DD-PBE0 and HISS are single points at those structures, at 510 eV. DD-PBE0 has 1/ε∞ = 0.25 of exact exchange, by the film's calculated ε∞, and HISS is a double range-separated hybrid. An even number of electrons was relaxed without spin, and then tested for a lower magnetic state in r²SCAN, but not in the hybrids. \"HSE06, relaxed\" is no single point, but has each structure converged again in HSE06. At each charge DFT relaxed starting structures about the site. Where a first round of those gave a form of the wanted sort, with an even number of electrons, a learned potential proposed more. The lowest form of that sort was taken, which needn't be the lowest in the cell. Where hops were searched, it then settled, step by step, into any lower minimum that it reaches with its charge kept, either over less than 0.2 eV or, if that minimum is no hop away, by a way no higher than its lowest hop. The film wasn't annealed about it. At +1 it's the ion Cl⁻ at the chosen O's site, or within 2.5 Å of it. At −1, r²SCAN searched for a form that traps two further electrons on metals, of which one lies within 4.2 Å of that site or of the ion. Where there is none, or the level (+1/−1) lies over the conduction edge, it's a shallow donor as far as this search shows, and any such trap is at most metastable. Its starts had the ion at or beside its site, so that form and level are for an ion that has had no time to diffuse away. Parting into a neutral vacancy and a distant ion is often lower, and is estimated apart, where both were calculated. That adds the vacancy's formation energy to that of the added ion that is its cell's lowest in r²SCAN, with no interaction or barrier. Charge 0 wasn't searched, since all three traps of one electron that we tested gave it to the band in a larger cell. A hop moves the defect by over 1.5 Å, or changes which anions are bonded to each other. It keeps its charge all the way, and in r²SCAN has a barrier back of at least 0.15 eV. Ways on which the charge leaves for a band weren't aimed at, and don't count. A move of under 2.5 Å counts only if the ion both loses a metal and gains one. Changing places with an O was hardly searched. A hop may only cross the void that it's in, and leaving that can take several times as much, so the lowest doesn't show how mobile it is. Its hops were aimed at places between the film's atoms. Most leave its own site vacant, though an O may move in. Those by way of a second vacancy, which may be far lower, weren't searched. A hop's barrier is r²SCAN's highest saddle over the start, with no zero-point energy or correction for images. Where it has several, those within 0.1 eV of that one were tested too, and some lower ones, as where its prefactor is large. Its rate adds the waiting time over any of them that lengthens the wait by a quarter or more in some method. An untested one may still be the slowest. A rate is along that one way, and counts no time in any minimum but the start. A hop's end may fall further. A single hop may be undone, so these aren't the activation energies of diffusion. Climbing-image nudged elastic bands (NEBs) ran towards the likeliest neighbouring minima. A saddle was sought at each hump, and any that converged was relaxed down both sides, until saddles, or NEBs with no hump, joined the two ends, or a few rounds had run. The lowest hops found are given, with each sort of end in turn. Rates are from harmonic transition-state theory with quantum modes and no thermal expansion, times Skodje and Truhlar's tunnelling factor for a parabolic barrier. A prefactor is one saddle's rate divided by exp(−barrier/kT), so it includes the zero-point energy, which the barrier leaves out. Every method's rate has r²SCAN's prefactor, in which any other mode within 15 cm⁻¹ of zero counts as 15. The modes are the whole cell's, at the lower cutoff. Structures and charges are r²SCAN's. A way that was still unjoined after a few rounds of NEBs was dropped, unless those put it under every joined hop, in which case more were run. In, Ga and Zn count as bonded to O, F or N within 2.65, 2.35 and 2.5 Å, and to Cl within 0.35 more. Two anions are bonded within 2.1 Å, or 2.3 with Cl. A metal's count of O leaves out an added O₂. Its bond to O is broken or made if it passes that length by 0.15 Å on both sides.", "film's_making": "The film is modelled by 7 cubic, periodic and stoichiometric cells of 177 atoms, with no surface and no hydrogen of their own. A learned potential cooled each from a melt, at 30 K/ps from 1,900 to 700 K, at no pressure. Most compositions were cooled more slowly, but those like this one then tend to crystallise. 1 more of this film's cells was dropped for beginning to crystallise. r²SCAN relaxed the cells to zero pressure, though a cube keeps a shear stress of about 1 GPa, and aged them: it put a vacancy (neutral, and +2) or a proton at each O, or a hydride beside each metal atom, relaxed, undid that and relaxed again, and kept any form that was over 0.04 eV lower with no O–O or metal–metal bond. A wider search can still find lower ones. A sputtered or ALD film isn't made so, and its structure may differ.", "known_errors": "At 14 sites of seven such defects in two compositions, r²SCAN's search was repeated with about twice the starts and paths. Two, of F and Cl in an O's place, found lower starts and hadn't ended. Of the others' 14 lowest barriers, eight stayed within 0.05 eV, and six fell, by 3 to 23%, so a lower hop is often missed. Converged again in cells four times as large, in r²SCAN at the lower cutoff, 13 barriers moved by 0.06 eV (root mean square; 4% of their mean), and one of them by about 20%. Another, which moves 26 atoms, didn't converge there. At the same structures, 94 r²SCAN barriers, none of them O₂'s, differed in VASP by 0.05 eV (root mean square; 4% of their mean), and the oxide ion's by 9%. Against the RPA at the same structures, 131 barriers of F, Cl, N₂ and the oxide ion differed by 8% in r²SCAN, 4% in HSE06, 5% in DD-PBE0 and 14% in HISS (root mean squares, over their mean of 1.3 eV). These defects' prefactors weren't tested, and nor was the harmonic approximation.", "lab_check": "We know of no measured barrier or rate that is surely this defect's, so these values are unchecked.", "cell": {"atoms": "In60 Ga6 Zn6 O105", "side_Å": 13.24, "film's_density_g/cm³": 6.57}, "site": "cell 3, site 150 (In2Zn), an O that was chosen at random, apart from its cell's others, though its defect then led to a lower form of the cell", "charges": [{"charge": "+1", "start": {"it_is": "a chloride ion", "its_anions": [{"atom": "Cl", "its_metals_(and_how_many_O_each_has)": "Zn at 2.35 Å (4 O), In at 2.45 Å (4 O), In at 2.74 Å (5 O)", "Bader_charge_e": -0.62}]}, "search": "18 relaxations at neighbouring places, 5 NEBs and 6 saddles, some of which may be the same", "hops": [{"hop": "Cl moves to another place", "its_move_Å": 3.33, "its_metals": {"kept": "Zn", "lost": "In2", "gained": "In2Zn"}, "from_its_site_at_the_start_and_the_end_Å": [0.6, 2.9], "an_O_ends_within_1_Å_of_where_it_was": false, "saddles_on_the_way": 3, "film's_change": {"furthest_move": "Cl by 3.33 Å", "move_over_0.5_Å": "1 Cl, 26 O, 2 Zn and 9 In", "bonds_broken": "14 In–O, 2 Ga–O and 3 Zn–O", "bonds_made": "14 In–O, 2 Ga–O and 1 Zn–O"}, "saddle": {"its_unstable_mode_moves_most": "Cl", "its_anions": [{"atom": "Cl", "its_metals_(and_how_many_O_each_has)": "Zn at 2.31 Å (3 O), In at 2.59 Å (4 O)", "Bader_charge_e": -0.67}], "atoms_within_3.5_Å_of_the_moving_Cl_xyz": "Cl 0.00 0.00 0.00; Zn 1.27 1.93 -0.03; In 0.44 -1.08 2.31; O -0.91 -2.45 1.04; O -2.82 0.32 0.63; O -0.27 2.86 0.55; In -2.41 -1.81 -0.39; O 1.55 -2.33 -1.25; Zn 0.42 -1.63 -2.56; In -1.88 1.95 1.54; O 2.96 1.09 -0.36; O 1.12 2.32 -1.93; O 2.02 -2.08 1.46; O -1.15 -2.58 -1.95; In 3.15 -1.12 -0.81", "imaginary_wavenumber_cm⁻¹": 22}, "end": {"it_is": "a chloride ion", "its_anions": [{"atom": "Cl", "its_metals_(and_how_many_O_each_has)": "Zn at 2.46 Å (4 O), Zn at 2.49 Å (3 O), In at 2.69 Å (4 O), In at 2.88 Å (6 O)", "Bader_charge_e": -0.67}]}, "end_over_the_start_eV": {"r²SCAN": 0.49, "HSE06": 0.2, "DD-PBE0": 0.21, "HISS": -0.17, "HSE06, relaxed": 0.21}, "barrier_eV": {"r²SCAN": 1.85, "HSE06": 1.59, "DD-PBE0": 1.59, "HISS": 1.25}, "barrier's_range_across_methods": {"eV": 0.6, "percent_of_their_mean": 38}, "repeats": [{"method": "r²SCAN in VASP 6.6.1, with its usual PAW potentials (In_d, Ga_d, Zn, O and Cl), at 600 eV and at the same k-point and structures. Where a filled level lies within 0.5 eV of the conduction edge, the lower of a singlet and a triplet is taken. A charged cell's PBEsol start warns of BRMIX, as it begins from neutral atoms.", "barrier_eV": 2.01}], "zero-point_change_eV": 0.09, "rates": {"100 °C": {"prefactor_THz": 0.52, "log10_of_the_rate_per_second": {"r²SCAN": -13.3, "HSE06": -9.7, "DD-PBE0": -9.8, "HISS": -5.2}, "range_in_decades": 8.2}, "250 °C": {"prefactor_THz": 0.88, "log10_of_the_rate_per_second": {"r²SCAN": -5.9, "HSE06": -3.4, "DD-PBE0": -3.4, "HISS": -0.1}, "range_in_decades": 5.8}, "400 °C": {"prefactor_THz": 1.1, "log10_of_the_rate_per_second": {"r²SCAN": -1.8, "HSE06": 0.1, "DD-PBE0": 0.1, "HISS": 2.7}, "range_in_decades": 4.5}}, "notes": ["At the saddle, relaxing in HSE06 led to another structure, with a move of 0.5 Å, so that has no value.", "Much of the cell rearranges on the way, so its barrier and prefactor may depend strongly on the cell's size."]}], "barriers_of_the_other_hops_that_were_found,_in_r²SCAN_at_the_lower_cutoff_eV": [1.97], "notes": ["r²SCAN's search also met a minimum 0.17 eV under the start, with the defect 0.0 Å away and 1 of the atoms moved by over 0.5 Å."]}], "note_on_the_runs": "A run of rough relaxations has up to four, with the time of all and the steps of the longest.", "run_times": ["rough r²SCAN relaxations of a search, in our DFT code, 20 runs (177 atoms): 450 to 3,552 s each on 4 vCPUs (AMD EPYC, Intel Xeon).", "rough r²SCAN bands, with their saddles and descents, in our DFT code, 49 runs (177 atoms): 384 to 8,235 s each on 4 vCPUs (AMD EPYC, Intel Xeon).", "r²SCAN saddle search and single point, in our DFT code (177 atoms): 1,463 s on 8 vCPUs (Intel Xeon).", "single points in HSE06, DD-PBE0, HISS, with the search for lower states, in our DFT code, 2 runs (177 atoms): 43 to 59 s each on one H100.", "HSE06 saddle search and single point, in our DFT code (177 atoms): 78 s on one H100.", "r²SCAN relaxation and single point, in our DFT code (177 atoms): 169 s on 8 vCPUs (AMD EPYC).", "HSE06 relaxation and single point, in our DFT code (177 atoms): 24 s on one H100.", "the whole cell's rough r²SCAN force constants, by finite differences, in our DFT code, 2 runs (177 atoms): 213 to 243 s each on one H100."]}